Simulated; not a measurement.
{"series": "Ordered monolayers: R = phenyl; bare tetragonal SrTiO₃(001), SrO-ended; 4.95 molecules per nm²", "what_changes": "the head", "about": "These values are gathered from the members' own records, and the series may have further members that aren't given here. A pair of members is compared in the methods that have both. The methods disagree on it if two put it in opposite orders, each by more than any stated margin, and it's otherwise too close to tell if one is within that margin. Signs are counted likewise. A percentage is null where the mean size is within the margin. Agreement between methods doesn't show that they're right.", "quantities": [{"quantity": "the energy of the equation, per molecule, in eV", "methods_and_checks": ["Plane-wave PAW DFT in VASP 6.6.1, at 0 K with no vibrations. rev-vdW-DF2 relaxed the structures, and r²SCAN+rVV10, optB88-vdW and BEEF-vdW are single points on those. This slab is thin: with four more planes, one layer's change of work function grew by 0.29 eV (12%), and the energy moved by at most 0.05 eV (4%). These calculations missed our marks against measured monolayers, as their changes of work function are off by 69 to 87%, mostly too negative, and their energies are unchecked. A second, harder search of 55 random layers found a packing over 0.1 eV lower for 3 of them, by up to 0.3 eV (16%). It moved their changes of work function, which depend strongly on the packing, by about 0.14 eV (12%) on average, and by up to 1.6 eV."], "members": [{"member": "R–COOH → RCOO* + H*", "rev-vdW-DF2": -2.24, "r²SCAN+rVV10": -2.47, "optB88-vdW": -2.53, "BEEF-vdW": -1.94}, {"member": "R–NH₂ → RNH₂*", "note": "Protons moved as it relaxed. In each cell the molecules have given 1 to the face, where by the equation they give none. The values are of the relaxed structure.", "rev-vdW-DF2": -0.99, "r²SCAN+rVV10": -1.12, "optB88-vdW": -1.21, "BEEF-vdW": -0.67}, {"member": "R–OH → RO* + H*", "rev-vdW-DF2": -1.64, "r²SCAN+rVV10": -1.79, "optB88-vdW": -1.86, "BEEF-vdW": -1.32}, {"member": "R–PO(OH)₂ → RPO₃H* + H*", "rev-vdW-DF2": -2.91, "r²SCAN+rVV10": -3.21, "optB88-vdW": -3.24, "BEEF-vdW": -2.34}, {"member": "R–SH → RS* + H*", "note": "Protons moved as it relaxed. In each cell the molecules have given 2 to the face, where by the equation they give 3. The values are of the relaxed structure.", "rev-vdW-DF2": -1.46, "r²SCAN+rVV10": -1.64, "optB88-vdW": -1.66, "BEEF-vdW": -1.11}, {"member": "R–SO₃H → RSO₃* + H*", "note": "One of the face's Sr has moved by 0.9 Å under the layer, and the values include that change of the face.", "rev-vdW-DF2": -2.66, "r²SCAN+rVV10": -2.97, "optB88-vdW": -2.99, "BEEF-vdW": -2.24}], "agreement": {"margin": 0.1, "all methods": {"on_each_member's_sign": {"agree": 6, "disagree": 0}, "on_each_pair's_order": {"agree": 14, "disagree": 0, "too_close_to_tell": 1}}, "r²SCAN+rVV10 against rev-vdW-DF2": {"on_each_member's_sign": {"agree": 6, "disagree": 0}, "on_each_pair's_order": {"agree": 15, "disagree": 0}, "mean_difference": -0.217, "mean_absolute_difference_as_percent_of_the_mean_size": 10.9, "mean_absolute_difference_in_changes_between_members_as_percent_of_their_mean_size": 10.1}, "optB88-vdW against rev-vdW-DF2": {"on_each_member's_sign": {"agree": 6, "disagree": 0}, "on_each_pair's_order": {"agree": 15, "disagree": 0}, "mean_difference": -0.265, "mean_absolute_difference_as_percent_of_the_mean_size": 13.4, "mean_absolute_difference_in_changes_between_members_as_percent_of_their_mean_size": 7.6}, "BEEF-vdW against rev-vdW-DF2": {"on_each_member's_sign": {"agree": 6, "disagree": 0}, "on_each_pair's_order": {"agree": 14, "disagree": 0, "too_close_to_tell": 1}, "mean_difference": 0.38, "mean_absolute_difference_as_percent_of_the_mean_size": 19.2, "mean_absolute_difference_in_changes_between_members_as_percent_of_their_mean_size": 12.2}}}, {"quantity": "the change of work function, in eV", "methods_and_checks": ["Plane-wave PAW DFT in VASP 6.6.1, at 0 K with no vibrations. rev-vdW-DF2 relaxed the structures, and r²SCAN+rVV10, optB88-vdW and BEEF-vdW are single points on those. This slab is thin: with four more planes, one layer's change of work function grew by 0.29 eV (12%), and the energy moved by at most 0.05 eV (4%). These calculations missed our marks against measured monolayers, as their changes of work function are off by 69 to 87%, mostly too negative, and their energies are unchecked. A second, harder search of 55 random layers found a packing over 0.1 eV lower for 3 of them, by up to 0.3 eV (16%). It moved their changes of work function, which depend strongly on the packing, by about 0.14 eV (12%) on average, and by up to 1.6 eV."], "members": [{"member": "R–COOH → RCOO* + H*", "rev-vdW-DF2": 1.62, "r²SCAN+rVV10": 1.8, "optB88-vdW": 1.65, "BEEF-vdW": 1.77}, {"member": "R–NH₂ → RNH₂*", "note": "Protons moved as it relaxed. In each cell the molecules have given 1 to the face, where by the equation they give none. The values are of the relaxed structure.", "rev-vdW-DF2": 1.6, "r²SCAN+rVV10": 1.74, "optB88-vdW": 1.61, "BEEF-vdW": 1.67}, {"member": "R–OH → RO* + H*", "rev-vdW-DF2": 2.76, "r²SCAN+rVV10": 3.0, "optB88-vdW": 2.79, "BEEF-vdW": 2.92}, {"member": "R–PO(OH)₂ → RPO₃H* + H*", "rev-vdW-DF2": 1.53, "r²SCAN+rVV10": 1.72, "optB88-vdW": 1.56, "BEEF-vdW": 1.68}, {"member": "R–SH → RS* + H*", "note": "Protons moved as it relaxed. In each cell the molecules have given 2 to the face, where by the equation they give 3. The values are of the relaxed structure.", "rev-vdW-DF2": 2.26, "r²SCAN+rVV10": 2.42, "optB88-vdW": 2.3, "BEEF-vdW": 2.4}, {"member": "R–SO₃H → RSO₃* + H*", "note": "One of the face's Sr has moved by 0.9 Å under the layer, and the values include that change of the face.", "rev-vdW-DF2": 1.26, "r²SCAN+rVV10": 1.44, "optB88-vdW": 1.28, "BEEF-vdW": 1.41}], "agreement": {"margin": 0.3, "all methods": {"on_each_member's_sign": {"agree": 6, "disagree": 0}, "on_each_pair's_order": {"agree": 10, "disagree": 0, "too_close_to_tell": 5}}, "r²SCAN+rVV10 against rev-vdW-DF2": {"on_each_member's_sign": {"agree": 6, "disagree": 0}, "on_each_pair's_order": {"agree": 10, "disagree": 0, "too_close_to_tell": 5}, "mean_difference": 0.182, "mean_absolute_difference_as_percent_of_the_mean_size": 9.9, "mean_absolute_difference_in_changes_between_members_as_percent_of_their_mean_size": 6.1}, "optB88-vdW against rev-vdW-DF2": {"on_each_member's_sign": {"agree": 6, "disagree": 0}, "on_each_pair's_order": {"agree": 11, "disagree": 0, "too_close_to_tell": 4}, "mean_difference": 0.0267, "mean_absolute_difference_as_percent_of_the_mean_size": 1.5, "mean_absolute_difference_in_changes_between_members_as_percent_of_their_mean_size": 1.9}, "BEEF-vdW against rev-vdW-DF2": {"on_each_member's_sign": {"agree": 6, "disagree": 0}, "on_each_pair's_order": {"agree": 10, "disagree": 0, "too_close_to_tell": 5}, "mean_difference": 0.137, "mean_absolute_difference_as_percent_of_the_mean_size": 7.4, "mean_absolute_difference_in_changes_between_members_as_percent_of_their_mean_size": 4.9}}}]}